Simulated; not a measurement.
{"reaction": "Si(CH3)3(N(CH3)2) + Si(OCH3)(OSiH3)3 → Si(CH3)3(OSi(OSiH3)3) + N(CH3)3", "site": "Si(OCH3)(OSiH3)3 stands for a methoxy group. The surface is silica.", "what": "Exchange. It breaks Si–N and C–O, and makes Si–O and C–N.", "about": "In area-selective deposition, unwanted growth often starts at a few sites or flaws of the surface that should stay bare. This is one first reaction at such a site, of a precursor, a fragment of one, an inhibitor, a co-reactant or a by-product. The second reactant is a small molecule that stands for one site of a surface, and its other groups only cap the bonds that would go on into the solid. It's free in the gas, so it lacks the solid's stiffness, crowding and neighbouring sites, and a cap that bends round and binds can set a value or a trend. Each molecule is taken as a monomer, though some dimerise, as many of Al's do. The entropies and rates are those of two free molecules, so they don't give a chance of sticking to a surface. The reaction was listed by rule, so the same pair may react faster in another way, and its molecules may never have been made. A complex may be held by a cap, and needn't be the lowest. Formulas show which atoms were joined at the start, and no multiple bonds.", "method": {"program": "PySCF 2.15.1, in Gaussian basis sets with density fitting. Elements beyond Kr have scalar-relativistic core potentials, and lighter ones no relativity.", "search": "The learned potential OrbMol-v2 searched each molecule's shapes, conformers and spins. It sought the path from random guesses with the bonds half made, and by drawing the free molecules together, and followed each saddle down on both sides. Isomers of one complex are taken to interconvert freely.", "structures": "The lowest few forms of each molecule and the lowest path's saddles were relaxed in ωB97X-D3(BJ), in def2-TZVP with def2-SVP on C and H. So were that path's intermediates, and the reactants' complex and the deepest one where the potential binds them by over 34 kJ/mol, in one whole spin. That functional also gave the harmonic vibrations (by finite differences), the dipoles, the Mayer bond orders and the Hirshfeld charges, whose free atoms are spherical, spin-restricted Hartree–Fock ones.", "energies": "Single points on those structures in def2-TZVPD, with no counterpoise correction. ωB97M-V is the main method, and each molecule has the spin that is lowest in it. Open shells are unrestricted, and so is a singlet saddle, pair's complex or molecule with a partly filled d shell, where ωB97X-D3(BJ) finds that lower. Those states were tested for stability only in that functional, from which the others start. The d⁰ molecules of Cr, Ru and Os were tested too, unless a doubt says otherwise, but are taken as open shells only where all four functionals prefer that by 8 kJ/mol or more, since exact exchange favours it. Other singlet molecules are restricted and untested. r²SCAN has no exact exchange, and usually puts barriers too low. Spin–orbit coupling is left out, but for the levels of free O, OH and halogen atoms, which are from separate first-order PBE0 runs in our DFT code.", "thermal_terms": "Ideal gases at 1 bar, of rigid rotors with unscaled harmonic vibrations, each in one conformer. The entropy of modes under about 100 cm⁻¹ is damped by Grimme's formula. All the methods share these terms.", "rates": "Transition-state theory from the free reactants over each saddle, with Eckart's tunnelling. That is in series with their meeting, as hard spheres 5 Å across, and with the products' parting, by detailed balance with such a meeting (or for a single product, with its falling apart at kT/h). They're forward rates, in the limit of high pressure, with any complex in a steady state. An error of 10 kJ/mol changes one eightfold at 300 °C. The shared entropies' error can be tenfold too, and isn't in the spread."}, "known_errors": ["Against measurements on small molecules, ωB97M-V missed three of our five marks. Its reaction enthalpies are off by 7 kJ/mol on average (8%) in 27 cases with no transition metal, which passed, and by 20 (24%) in 14 with one, which missed. Its 16 rates of abstraction are off threefold on average, which passed. Its 12 other rates are off twentyfold, and their changes between like cases by 106%, which missed. The worst are its only two of transition metals: Ti(NMe2)4 with NH3 is ten million times too slow, for no known reason, and Fe(CO)4 with H2, which changes spin, 20,000 times too fast. Its 20 activation energies are off by 7 kJ/mol (42%), which missed. In that order CCSD(T), which lacks that Ti case, is off by 6%, 16%, elevenfold, eightfold and 21%. Four more cases have no calculated rate. Nearly all the rates are of silanes and germanes, and none is of Mo, W, Ru, Rh or Ir, nor of an exchange between centres, a silylation, an addition to an oxo or a transfer of O.", "In 47 random cases with a rate, most of them small, a separate search from other random starts gave one over ten times higher in 1 (2%), by 300,000 times, and over ten times lower in 2.", "DFT refines only the potential's lowest saddle for a stage, unless that fails. ", "No site's model was checked against a measurement on a surface. So a small difference between two sites may be chance."], "molecules": {"Si(CH3)3(N(CH3)2)": {"spin": "singlet", "reacting_bonds": ["Si–N 1.74 Å, order 1.07"], "charges_e": ["Si +0.41"], "dipole_D": 0.31, "symmetry_number": 1}, "Si(OCH3)(OSiH3)3": {"spin": "singlet", "reacting_bonds": ["C–O 1.42 Å, order 0.87"], "charges_e": ["C -0.02"], "dipole_D": 1.13, "symmetry_number": 1}, "Si(CH3)3(OSi(OSiH3)3)": {"spin": "singlet", "reacting_bonds": ["Si–O 1.66 Å, order 1.03"], "charges_e": ["Si +0.46"], "dipole_D": 1.66, "symmetry_number": 1}, "N(CH3)3": {"spin": "singlet", "reacting_bonds": ["C–N 1.45 Å, order 1.01"], "charges_e": ["C -0.07"], "dipole_D": 0.68, "symmetry_number": 3}}, "reaction_enthalpy_at_298_K_kJ_mol": {"ωB97M-V": -114.8, "PW6B95-D3(BJ)": -115.7, "PBE0-D3(BJ)": -114.3, "r²SCAN-D4": -117.5, "range": "3.2 kJ/mol, 3% of their mean size", "signs": "agree"}, "of_which_zero_point_kJ_mol": 2.9, "reaction_entropy_at_298_K_J_mol_K": -47.3, "ωB97M-V_reaction_free_energy_at_1_bar_kJ_mol": {"100 °C": -97.4, "200 °C": -93.1, "300 °C": -88.8, "400 °C": -84.6}, "paths": [{"whole_spin": "singlet", "tries": 224, "path": "The lowest found. A lower one may exist.", "stages": [{"imaginary_mode_cm-1": "669i", "enthalpy_over_the_free_reactants_at_298_K_kJ_mol": {"ωB97M-V": 254.2, "PW6B95-D3(BJ)": 249.2, "PBE0-D3(BJ)": 257.3, "r²SCAN-D4": 235.2, "range": "22.1 kJ/mol, 9% of their mean size", "signs": "agree"}, "of_which_zero_point_kJ_mol": 5.3, "entropy_at_298_K_J_mol_K": -244.6, "parting": ["Si–N 1.82 Å, order 0.76", "C–O 2.00 Å, order 0.34"], "forming": ["Si–O 2.47 Å, order 0.12", "C–N 2.07 Å, order 0.44"], "charge_on_the_first_reactants_atoms_e": 0.18, "structure_Å": "C 0.00 0.00 0.00; H -0.85 0.68 0.21; H -0.39 -0.86 -0.57; H 0.41 -0.37 0.95; N 1.05 0.67 -0.77; C 0.57 1.00 -2.11; H 0.38 0.07 -2.68; H -0.37 1.58 -2.08; H 1.32 1.59 -2.65; Si 1.86 2.06 0.09; C 1.73 2.08 1.95; H 1.39 3.07 2.30; H 1.01 1.34 2.32; H 2.70 1.87 2.42; C 3.53 2.42 -0.65; H 3.48 2.50 -1.75; H 3.87 3.41 -0.28; H 4.29 1.67 -0.39; C 0.79 3.53 -0.44; H 0.81 3.75 -1.51; H -0.27 3.40 -0.14; H 1.15 4.43 0.08; C 2.44 -0.80 -1.19; H 3.07 -1.60 -0.79; H 3.01 -0.12 -1.83; H 1.55 -1.22 -1.68; O 2.90 -0.11 0.63; Si 3.15 -1.08 1.87; O 4.36 -0.53 2.85; Si 5.63 0.44 2.47; H 5.21 1.86 2.41; H 6.66 0.28 3.53; H 6.22 0.06 1.16; O 3.60 -2.58 1.36; Si 4.65 -3.65 2.00; H 6.04 -3.12 1.96; H 4.59 -4.89 1.18; H 4.30 -3.97 3.40; O 1.85 -1.26 2.85; Si 1.68 -1.12 4.47; H 2.00 0.26 4.93; H 2.55 -2.09 5.18; H 0.26 -1.41 4.79"}]}], "rates": {"°C": [100, 200, 300, 400], "log10_rate_constant_cm3_per_molecule_and_s": {"ωB97M-V": [-54.6, -46.9, -41.8, -38.1], "PW6B95-D3(BJ)": [-53.9, -46.3, -41.3, -37.7], "PBE0-D3(BJ)": [-55.0, -47.2, -42.0, -38.4], "r²SCAN-D4": [-51.9, -44.8, -40.0, -36.7], "range": [3.1, 2.4, 2.0, 1.7]}, "ωB97M-V_log10_chance_per_collision": [-45.0, -37.3, -32.3, -28.7], "ωB97M-V_limited_at_300_°C_by": "a saddle", "ωB97M-V_tunnelling_factor_at_the_highest_saddle": [1.3, 1.2, 1.1, 1.1]}, "run_times": ["search over shapes, conformers and spins, with the learned potential OrbMol-v2, 3 runs (13 to 22 atoms): 18 to 102 s each on 4 vCPUs (AMD EPYC, Intel Xeon).", "ωB97X-D3(BJ) relaxations and vibrations, and single points in four functionals, in PySCF (22 atoms): 660 s on 8 vCPUs (AMD EPYC).", "ωB97X-D3(BJ) relaxations and vibrations, and single points in four functionals, in PySCF (21 atoms): 1,387 s on 16 vCPUs (AMD EPYC).", "search over shapes, conformers and spins, with the learned potential OrbMol-v2 (30 atoms): 91 s on 16 vCPUs (Intel Xeon).", "ωB97X-D3(BJ) relaxations and vibrations, and single points in four functionals, in PySCF (30 atoms): 2,949 s on 32 vCPUs (AMD EPYC).", "ωB97X-D3(BJ) relaxations and vibrations, and single points in four functionals, in PySCF (13 atoms): 240 s on 4 vCPUs (Intel Xeon).", "search for a reaction's path, with the learned potential OrbMol-v2 (43 atoms): 3,671 s on 16 vCPUs (AMD EPYC).", "ωB97X-D3(BJ) saddle search and vibrations, and single points in four functionals, in PySCF (43 atoms): 12,097 s on 32 vCPUs (Intel Xeon).", "search for a reaction's path, with the learned potential OrbMol-v2 (43 atoms): 2,635 s on 32 vCPUs (AMD EPYC)."]}